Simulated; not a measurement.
{"material": "Pmn2₁ Cu₂ZnSiS₄(010) on C2/c Bi₂Se₃O₁₀(110)", "family": "junctions of semiconductors and insulators", "design": {"substrate": "Bi2Se3O10", "film": "Cu2ZnSiS4", "fit": 1}, "method": "One abrupt interface between two stoichiometric slabs in vacuum, at 0 K, with the film strained to the substrate. Indices are on the axes of each space group's standard setting. Each crystal was relaxed beforehand in r²SCAN+rVV10 in VASP. The learned potential PET-MAD ranked its faces and endings, and with D3 chose the arrangement, and but for magnetic metals and some other magnets set the film's thinning and inner displacements and each slab's far face, which DFT holds as they are. r²SCAN+rVV10 in our DFT code (PAW, 480 eV, dipole correction) relaxed up to 6 Å on each side of the interface, and the same atoms of each slab alone, for up to three pairs of endings. The values are those of the pair with the highest work of separation less the cost of its two cuts, which is the potential's less what the bare slabs gain in DFT. Band edges are those of the unstrained bulk crystals in HSE06, plus any spin–orbit shift, lined up by the atoms' potentials in each slab's middle, and followed to the interface along any field there. The spin–orbit shifts of Bi₂Se₃O₁₀ are HSE06's own, on that build. They're how far the whole zone's edges move, against the mean potential, when the coupling is turned on. The spin–orbit shifts of Cu₂ZnSiS₄ are from r²SCAN in VASP.", "check_against_measurements": {"summary": "The valence offsets were compared with published measurements on 103 pairs, whatever face was measured, and the conduction offsets on 40, many of them derived from measured gaps. They were 0.91 and 0.93 eV off (root mean square). Half of the valence offsets were within 0.38 eV, but 19 missed by over 1 eV, and the worst by 3.9 eV. Sorted afterwards, those with a face that is said to be made neutral by a partly filled plane, or with a warning of a field, did no better than predicting no change, and those with a gap of over 6 eV were about 1.2 eV off. The work and the dipole are unchecked. About a fifth of the library was added after this comparison: most of its magnets, ordered alloys and semimetals, every crystal of over 24 atoms, and those with Pr, Nd or a noble gas.", "properties": {"valence offset": {"bar": "missed, with a mean error in a change of 0.92 eV, against a bar of 0.35 and 1.76 for predicting no change", "least_change_taken_as_resolved": "0.95 eV"}, "conduction offset": {"bar": "missed, with a mean error in a change of 0.70 eV, against a bar of 0.35 and 1.42 for predicting no change", "least_change_taken_as_resolved": "0.95 eV"}}}, "known_limit": "Our DFT code often warns that a k-mesh, which is shifted off Γ, lacks the crystal's symmetry. For 107 bulk crystals with that warning, the HSE06 gaps were within 0.1 eV of VASP's. Its effect on the slabs is untested.", "warnings": ["Only those faces of Bi₂Se₃O₁₀ that have small cells were tried, so it may have one of lower energy.", "Nothing tests how far the two crystals would react in time, or whether this interface could be grown. Other faces, endings or oxygen contents can give very different values."], "caution": "Some of these results are doubtful; see the notes after them.", "substrate": {"formula": "Bi2Se3O10", "space_group": "C2/c", "lattice_lengths_A": [15.754, 7.417, 8.029], "face": "(110)", "cells_in_the_ending": 1, "outer_planes_before_relaxing": "O, O at 0.3 Å, Se at 0.6 Å, O at 1.0 Å (the cut goes through a plane of O₂, and leaves it partly filled, with O)", "on_the_relaxed_bare_face": "each element's outermost atom lies at a depth of 0.0 Å for O, 0.4 Å for Se and 1.9 Å for Bi", "hse06_gap_eV": 4.45, "r2scan_rvv10_gap_without_spin_orbit_coupling_eV": 3.95, "spin_orbit_coupling_included": true, "bare_ionisation_energy_eV": 7.98, "bare_electron_affinity_eV": 3.53}, "film": {"formula": "Cu2ZnSiS4", "space_group": "Pmn2_1", "lattice_lengths_A": [7.283, 6.384, 6.099], "face": "(010)", "cells_in_the_ending": 1, "outer_planes_before_relaxing": "Cu₂S₂, ZnSiS₂ at 1.1 Å", "on_the_relaxed_bare_face": "each element's outermost atom lies at a depth of 0.0 Å for S, 0.7 Å for Cu, 1.1 Å for Si and 1.2 Å for Zn", "note": "The lattice lengths are the unstrained crystal's, and the bare levels the strained film's.", "hse06_gap_eV": 2.7, "r2scan_rvv10_gap_without_spin_orbit_coupling_eV": 1.81, "spin_orbit_coupling_included": true, "bare_ionisation_energy_eV": 5.82, "bare_electron_affinity_eV": 3.12}, "fit": "3 cells of Cu₂ZnSiS₄(010) on 2 of Bi₂Se₃O₁₀(110), with [101] along [1-12], in 131.0 Å² and 324 atoms; the film is strained by +3.4% and −4.9% in the plane and +0.4% along its normal", "values": {"valence_offset_eV": 2.98, "conduction_offset_eV": 1.23, "work_of_separation_J_per_m2": 0.23, "shortest_distance_across_A": 2.1, "interface_dipole_eV": 0.82, "alignment": "staggered (type II), with the lower conduction edge in Bi₂Se₃O₁₀ and the higher valence edge in Cu₂ZnSiS₄"}, "standard_errors": {}, "definitions": {"valence_offset_eV": "The film's valence edge less the substrate's.", "conduction_offset_eV": "The film's conduction edge less the substrate's.", "work_of_separation_J_per_m2": "The energy to part the interface into two relaxed slabs, with the film still strained.", "shortest_distance_across_A": "The shortest distance between an atom of the substrate and one of the film.", "interface_dipole_eV": "How far joining raises the film's levels against the substrate's, from where a common vacuum level puts them."}, "search": ["the learned potential PET-MAD, with D3's dispersion, relaxed 32 placings, and has a work of separation of 0.36 J/m² for this one", "Bi₂Se₃O₁₀ ends, before relaxing and in one cell of its face, in O, O at 0.3 Å, Se at 0.6 Å, O at 1.0 Å (the cut goes through a plane of O₂, and leaves it partly filled, with O)", "Cu₂ZnSiS₄ ends, before relaxing and in one cell of its face, in Cu₂S₂, ZnSiS₂ at 1.1 Å"], "other_endings": [], "bonding": "shortest distance across 2.10 Å (Cu–O, the film's atom first); contacts within 1.17 times their covalent radii and 0.7 Å of both atoms' shortest: Cu–O 2.3 per nm² at 2.10–2.24 Å", "structure": {"cell_A": [[4.99, 8.159, 0.0], [-11.068, 8.159, 0.0], [0.0, 0.0, 53.76]], "symbols": "O O Se O Bi Se O O O O Se O O O Bi Bi O O O Se O O O O Se Bi O Se O O O O Se O Bi Se O O O O Se O O O Bi Bi O O O Se O O O O Se Bi O Se O O O O Se O Bi Se O O O O Se O O O Bi Bi O O O Se O O O O Se Bi O Se O O O O Se O Bi Se O O O O Se O O O Bi Bi O O O Se O O O O Se Bi O Se O O O O Se O Bi Se O O O O Se O O O Bi Bi O O O Se O O O O Se Bi O Se O O O O Se O Bi Se O O O O Se O O O Bi Bi O O O Se O O O O Se Bi O Se O O S S Cu Cu S Si Zn S S Zn Si S Cu Cu S S S S Cu Cu S Si Zn S S Zn Si S Cu Cu S S S S Cu Cu S Si Zn S S Zn Si S Cu Cu S S S S Cu Cu S Si Zn S S Zn Si S Cu Cu S S S S Cu Cu S Si Zn S S Zn Si S Cu Cu S S S S Cu Cu S Si Zn S S Zn Si S Cu Cu S S S S Cu Cu S Si Zn S S Zn Si S Cu Cu S S S S Cu Cu S Si Zn S S Zn Si S Cu Cu S S S S Cu Cu S Si Zn S S Zn Si S Cu Cu S S", "substrate_atoms": 180, "positions_from_the_learned_potential_A": [[-4.92, 12.13, 7.45], [0.62, 4.83, 8.07], [-0.94, 5.34, 7.87], [-7.79, 12.88, 8.73], [-6.05, 11.59, 9.33], [2.95, 6.4, 8.88], [-6.53, 8.93, 9.22], [-6.6, 15.15, 9.32], [-9.15, 8.04, 9.23], [-1.41, 5.19, 9.61], [-7.99, 8.96, 9.95], [-3.95, 10.49, 10.01], [-8.4, 10.56, 9.96], [2.06, 6.28, 10.37], [1.12, 4.25, 10.53], [-2.17, 6.79, 11.04], [-6.33, 12.92, 11.33], [-3.91, 8.29, 11.69], [-8.04, 8.4, 11.51], [-4.07, 9.92, 11.56], [-0.06, 5.46, 12.11], [0.16, 2.53, 12.39], [2.41, 4.17, 12.43], [-5.59, 10.17, 12.15], [-7.06, 12.59, 12.87], [1.8, 7.69, 12.95], [-7.16, 14.27, 13.39], [-0.03, 4.95, 13.79], [-1.82, 8.02, 13.8], [-1.69, 5.17, 14.1], [-7.43, 9.19, 14.11], [0.73, 6.35, 14.42], [-9.08, 9.42, 14.43], [-5.0, 8.26, 14.83], [-5.97, 14.82, 15.24], [-5.07, 9.92, 15.42], [-6.72, 12.39, 15.76], [-0.37, 1.88, 15.78], [1.61, 3.77, 15.99], [-9.01, 8.92, 16.12], [-8.09, 12.57, 16.67], [-1.12, 5.97, 16.71], [2.9, 6.05, 16.87], [-5.83, 9.61, 16.92], [1.08, 7.64, 17.17], [0.87, 1.93, 17.66], [4.74, 8.13, 17.91], [-0.95, 3.53, 17.96], [-8.0, 11.76, 18.11], [-1.03, 5.17, 18.16], [-8.14, 8.82, 18.7], [0.34, 5.8, 18.83], [2.32, 7.69, 19.04], [-5.44, 13.5, 19.07], [3.98, 7.81, 19.41], [-6.19, 11.07, 19.58], [-4.12, 9.48, 20.0], [-8.06, 8.32, 20.4], [1.22, 3.23, 20.4], [-9.72, 8.54, 20.71], [-7.43, 12.56, 20.72], [-7.3, 9.72, 21.03], [1.98, 4.63, 21.04], [-5.0, 11.63, 21.43], [0.1, 1.86, 21.85], [-5.1, 13.28, 21.99], [4.33, 7.75, 22.62], [-0.43, 5.35, 22.47], [1.68, 7.08, 22.71], [2.04, 4.06, 22.7], [2.94, 7.78, 23.51], [-9.2, 9.32, 23.34], [-5.08, 9.46, 23.37], [-5.96, 12.91, 23.46], [-7.05, 10.72, 23.51], [0.92, 5.19, 24.28], [-0.23, 3.21, 24.45], [-0.53, 7.15, 24.9], [3.09, 6.93, 24.92], [-9.08, 8.47, 24.78], [-8.13, 11.89, 25.18], [-7.49, 8.84, 25.12], [-5.63, 11.21, 25.4], [-10.19, 8.88, 25.88], [-1.0, 3.22, 25.98], [-6.11, 13.58, 25.71], [-0.8, 4.9, 26.26], [-8.01, 11.12, 26.8], [1.52, 3.26, 27.32], [-7.11, 12.46, 27.45], [-1.88, 3.97, 7.45], [-2.42, 12.99, 8.07], [-3.98, 13.5, 7.87], [-4.75, 4.72, 8.73], [-3.01, 3.43, 9.33], [-5.07, 6.4, 8.88], [1.5, 8.93, 9.22], [-3.56, 6.99, 9.32], [-1.12, 8.04, 9.23], [-4.44, 13.35, 9.61], [0.04, 8.96, 9.95], [-0.91, 2.33, 10.01], [-0.37, 10.56, 9.96], [-5.97, 6.28, 10.37], [-1.92, 12.41, 10.53], [-5.21, 14.95, 11.04], [-3.29, 4.76, 11.33], [4.12, 8.29, 11.69], [-0.01, 8.4, 11.51], [-1.03, 1.76, 11.56], [-3.1, 13.62, 12.11], [-2.88, 10.69, 12.39], [-5.62, 4.17, 12.43], [-2.55, 2.01, 12.15], [-4.02, 4.43, 12.87], [-6.23, 7.69, 12.95], [-4.12, 6.11, 13.39], [-3.07, 13.11, 13.79], [-9.84, 8.02, 13.8], [-4.73, 13.33, 14.1], [0.6, 9.19, 14.11], [-7.3, 6.35, 14.42], [-1.06, 9.42, 14.43], [3.03, 8.26, 14.83], [-2.93, 6.66, 15.24], [-2.03, 1.76, 15.42], [-3.68, 4.23, 15.76], [-3.41, 10.04, 15.78], [-1.43, 11.93, 15.99], [-0.98, 8.92, 16.12], [-5.05, 4.41, 16.67], [-4.16, 14.13, 16.71], [-5.13, 6.05, 16.87], [2.2, 9.61, 16.92], [-6.95, 7.64, 17.17], [-2.17, 10.09, 17.66], [-3.29, 8.13, 17.91], [-3.99, 11.68, 17.96], [0.03, 11.76, 18.11], [-4.07, 13.33, 18.16], [-0.11, 8.82, 18.7], [-7.69, 5.8, 18.83], [-5.71, 7.69, 19.04], [-2.4, 5.34, 19.07], [-4.05, 7.81, 19.41], [-3.15, 2.91, 19.58], [-1.08, 1.32, 20.0], [-0.03, 8.32, 20.4], [-1.82, 11.39, 20.4], [-1.69, 8.54, 20.71], [-4.39, 4.4, 20.72], [0.73, 9.72, 21.03], [-6.05, 4.63, 21.04], [-1.96, 3.47, 21.43], [-2.89, 10.03, 21.83], [-2.02, 5.14, 21.93], [-3.53, 7.6, 22.5], [-3.47, 13.41, 22.41], [-6.25, 7.13, 22.62], [-1.01, 12.31, 22.74], [-4.93, 7.81, 23.33], [-1.05, 9.36, 23.43], [2.68, 9.38, 23.83], [-2.87, 4.9, 23.42], [0.97, 11.02, 23.89], [-7.16, 5.39, 24.26], [-3.04, 11.48, 24.59], [-9.21, 6.83, 24.52], [-4.83, 7.16, 24.84], [-1.01, 8.74, 24.96], [-5.05, 4.47, 25.28], [0.11, 9.68, 25.72], [-2.7, 3.42, 25.63], [-2.47, 8.64, 25.7], [-4.0, 11.23, 25.99], [-2.77, 6.03, 25.48], [-4.14, 12.86, 26.51], [-5.16, 4.53, 27.04], [-6.66, 5.25, 27.16], [-4.1, 5.9, 27.31], [-9.29, 10.67, 46.31], [3.03, 9.21, 46.29], [-8.76, 8.7, 45.55], [3.85, 7.33, 45.55], [-6.59, 8.37, 45.22], [-7.85, 11.82, 45.2], [-0.25, 2.19, 45.1], [-5.13, 15.26, 44.89], [-7.64, 11.24, 43.12], [-6.84, 9.08, 43.02], [-10.36, 7.76, 42.88], [-0.04, 1.58, 42.86], [-7.56, 5.72, 41.96], [-6.17, 12.5, 41.96], [-8.47, 7.78, 41.87], [-6.79, 14.66, 41.87], [-9.29, 10.6, 39.75], [3.04, 9.16, 39.75], [-8.65, 8.45, 39.7], [3.97, 7.11, 39.7], [-6.58, 8.39, 38.79], [-7.87, 11.84, 38.71], [-0.29, 2.28, 38.62], [-5.14, 15.32, 38.55], [-7.63, 11.25, 36.68], [-6.84, 9.08, 36.62], [-10.37, 7.77, 36.52], [-0.03, 1.59, 36.44], [-7.56, 5.75, 35.54], [-6.16, 12.54, 35.53], [-8.49, 7.79, 35.48], [-6.8, 14.69, 35.48], [-9.25, 10.59, 33.39], [3.08, 9.15, 33.36], [-8.63, 8.42, 33.27], [4.03, 7.11, 33.26], [-6.58, 8.39, 32.31], [-7.84, 11.84, 32.35], [-0.26, 2.32, 32.24], [-5.1, 15.32, 32.09], [-7.62, 11.22, 30.34], [-6.81, 9.01, 30.07], [-10.25, 7.81, 30.03], [0.12, 1.67, 30.07], [-7.61, 5.73, 28.95], [-6.3, 12.74, 29.38], [-8.45, 7.82, 28.89], [-6.76, 14.89, 28.97], [-2.28, 13.39, 46.31], [-6.02, 11.93, 46.29], [-1.75, 11.42, 45.55], [-5.19, 10.05, 45.55], [0.43, 11.09, 45.22], [-5.83, 6.38, 45.2], [-4.3, 13.06, 45.1], [-3.1, 9.82, 44.89], [-5.62, 5.8, 43.12], [-4.81, 3.64, 43.02], [-3.35, 10.48, 42.88], [-4.09, 12.46, 42.86], [-0.55, 8.44, 41.96], [-4.15, 7.06, 41.96], [-1.46, 10.5, 41.87], [-4.77, 9.22, 41.87], [-2.27, 13.32, 39.75], [-6.0, 11.87, 39.75], [-1.64, 11.17, 39.7], [-5.07, 9.83, 39.7], [0.44, 11.11, 38.79], [-5.85, 6.41, 38.71], [-4.35, 13.16, 38.62], [-3.11, 9.89, 38.55], [-5.6, 5.81, 36.68], [-4.82, 3.64, 36.62], [-3.35, 10.49, 36.52], [-4.09, 12.47, 36.44], [-0.55, 8.47, 35.54], [-4.13, 7.1, 35.53], [-1.48, 10.51, 35.48], [-4.77, 9.25, 35.48], [-2.29, 13.32, 33.34], [-5.95, 11.88, 33.35], [-1.68, 11.15, 33.28], [-5.1, 9.8, 33.27], [0.42, 11.11, 32.43], [-5.86, 6.4, 32.28], [-4.33, 13.15, 32.11], [-3.17, 9.92, 32.1], [-5.68, 5.75, 30.27], [-4.81, 3.59, 30.22], [-3.39, 10.45, 30.01], [-4.11, 12.47, 29.92], [-0.7, 8.56, 29.73], [-4.28, 7.09, 29.09], [-1.49, 10.48, 29.02], [-4.78, 9.26, 28.89], [-0.25, 7.95, 46.31], [-3.99, 6.49, 46.29], [0.28, 5.98, 45.55], [-3.16, 4.61, 45.55], [2.45, 5.65, 45.22], [1.19, 9.1, 45.2], [-2.28, 7.62, 45.1], [-1.07, 4.38, 44.89], [1.4, 8.52, 43.12], [2.2, 6.36, 43.02], [-1.32, 5.04, 42.88], [-2.06, 7.02, 42.86], [1.48, 3.0, 41.96], [-2.12, 1.62, 41.96], [0.57, 5.06, 41.87], [-2.74, 3.78, 41.87], [-0.25, 7.89, 39.75], [-3.97, 6.44, 39.75], [0.39, 5.73, 39.7], [-3.04, 4.39, 39.7], [2.46, 5.67, 38.79], [1.17, 9.13, 38.71], [-2.32, 7.72, 38.62], [-1.08, 4.45, 38.55], [1.41, 8.53, 36.68], [2.2, 6.36, 36.62], [-1.33, 5.05, 36.52], [-2.06, 7.03, 36.44], [1.48, 3.03, 35.54], [-2.11, 1.66, 35.53], [0.55, 5.07, 35.48], [-2.75, 3.81, 35.48], [-0.26, 7.88, 33.35], [-3.99, 6.43, 33.35], [0.43, 5.74, 33.29], [-3.06, 4.39, 33.29], [2.5, 5.67, 32.41], [1.18, 9.13, 32.36], [-2.38, 7.76, 32.22], [-1.09, 4.47, 32.23], [1.42, 8.48, 30.35], [2.32, 6.3, 30.19], [-1.31, 5.07, 30.17], [-2.22, 7.0, 30.07], [1.44, 3.35, 29.38], [-2.04, 1.8, 29.8], [0.49, 5.33, 29.11], [-2.68, 3.78, 29.14]], "relaxed_positions_A": [[-4.92, 12.13, 7.45], [0.62, 4.83, 8.07], [-0.94, 5.34, 7.87], [-7.79, 12.88, 8.73], [-6.05, 11.59, 9.33], [2.95, 6.4, 8.88], [-6.53, 8.93, 9.22], [-6.6, 15.15, 9.32], [-9.15, 8.04, 9.23], [-1.41, 5.19, 9.61], [-7.99, 8.96, 9.95], [-3.95, 10.49, 10.01], [-8.4, 10.56, 9.96], [2.06, 6.28, 10.37], [1.12, 4.25, 10.53], [-2.17, 6.79, 11.04], [-6.33, 12.92, 11.33], [-3.91, 8.29, 11.69], [-8.04, 8.4, 11.51], [-4.07, 9.92, 11.56], [-0.06, 5.46, 12.11], [0.16, 2.53, 12.39], [2.41, 4.17, 12.43], [-5.59, 10.17, 12.15], [-7.06, 12.59, 12.87], [1.8, 7.69, 12.95], [-7.16, 14.27, 13.39], [-0.03, 4.95, 13.79], [-1.82, 8.02, 13.8], [-1.69, 5.17, 14.1], [-7.43, 9.19, 14.11], [0.73, 6.35, 14.42], [-9.08, 9.42, 14.43], [-5.0, 8.26, 14.83], [-5.97, 14.82, 15.24], [-5.07, 9.92, 15.42], [-6.72, 12.39, 15.76], [-0.37, 1.88, 15.78], [1.61, 3.77, 15.99], [-9.01, 8.92, 16.12], [-8.09, 12.57, 16.67], [-1.12, 5.97, 16.71], [2.9, 6.05, 16.87], [-5.83, 9.61, 16.92], [1.08, 7.64, 17.17], [0.87, 1.93, 17.66], [4.74, 8.13, 17.91], [-0.95, 3.53, 17.96], [-8.0, 11.76, 18.11], [-1.03, 5.17, 18.16], [-8.14, 8.82, 18.7], [0.34, 5.8, 18.83], [2.32, 7.69, 19.04], [-5.44, 13.5, 19.07], [3.98, 7.81, 19.41], [-6.19, 11.07, 19.58], [-4.12, 9.48, 20.0], [-8.06, 8.32, 20.4], [1.22, 3.23, 20.4], [-9.72, 8.54, 20.71], [-7.43, 12.56, 20.72], [-7.3, 9.72, 21.03], [1.98, 4.63, 21.04], [-5.0, 11.63, 21.43], [0.12, 1.85, 21.89], [-5.11, 13.29, 22.02], [4.35, 7.77, 22.59], [-0.44, 5.37, 22.48], [1.72, 7.06, 22.68], [2.02, 4.04, 22.68], [2.96, 7.78, 23.49], [-9.18, 9.29, 23.29], [-5.05, 9.45, 23.37], [-5.94, 12.92, 23.48], [-7.01, 10.76, 23.55], [0.92, 5.17, 24.31], [-0.23, 3.2, 24.4], [-0.46, 7.18, 24.94], [3.11, 6.92, 24.89], [-9.07, 8.48, 24.76], [-8.13, 11.9, 25.16], [-7.48, 8.86, 25.09], [-5.66, 11.16, 25.43], [-10.17, 8.93, 25.83], [-1.0, 3.2, 25.94], [-6.16, 13.6, 25.87], [-0.76, 4.88, 26.19], [-8.1, 11.1, 26.8], [1.41, 3.29, 27.21], [-7.19, 12.43, 27.46], [-1.88, 3.97, 7.45], [-2.42, 12.99, 8.07], [-3.98, 13.5, 7.87], [-4.75, 4.72, 8.73], [-3.01, 3.43, 9.33], [-5.07, 6.4, 8.88], [1.5, 8.93, 9.22], [-3.56, 6.99, 9.32], [-1.12, 8.04, 9.23], [-4.44, 13.35, 9.61], [0.04, 8.96, 9.95], [-0.91, 2.33, 10.01], [-0.37, 10.56, 9.96], [-5.97, 6.28, 10.37], [-1.92, 12.41, 10.53], [-5.21, 14.95, 11.04], [-3.29, 4.76, 11.33], [4.12, 8.29, 11.69], [-0.01, 8.4, 11.51], [-1.03, 1.76, 11.56], [-3.1, 13.62, 12.11], [-2.88, 10.69, 12.39], [-5.62, 4.17, 12.43], [-2.55, 2.01, 12.15], [-4.02, 4.43, 12.87], [-6.23, 7.69, 12.95], [-4.12, 6.11, 13.39], [-3.07, 13.11, 13.79], [-9.84, 8.02, 13.8], [-4.73, 13.33, 14.1], [0.6, 9.19, 14.11], [-7.3, 6.35, 14.42], [-1.06, 9.42, 14.43], [3.03, 8.26, 14.83], [-2.93, 6.66, 15.24], [-2.03, 1.76, 15.42], [-3.68, 4.23, 15.76], [-3.41, 10.04, 15.78], [-1.43, 11.93, 15.99], [-0.98, 8.92, 16.12], [-5.05, 4.41, 16.67], [-4.16, 14.13, 16.71], [-5.13, 6.05, 16.87], [2.2, 9.61, 16.92], [-6.95, 7.64, 17.17], [-2.17, 10.09, 17.66], [-3.29, 8.13, 17.91], [-3.99, 11.68, 17.96], [0.03, 11.76, 18.11], [-4.07, 13.33, 18.16], [-0.11, 8.82, 18.7], [-7.69, 5.8, 18.83], [-5.71, 7.69, 19.04], [-2.4, 5.34, 19.07], [-4.05, 7.81, 19.41], [-3.15, 2.91, 19.58], [-1.08, 1.32, 20.0], [-0.03, 8.32, 20.4], [-1.82, 11.39, 20.4], [-1.69, 8.54, 20.71], [-4.39, 4.4, 20.72], [0.73, 9.72, 21.03], [-6.05, 4.63, 21.04], [-1.96, 3.47, 21.43], [-2.89, 10.03, 21.86], [-2.02, 5.16, 21.92], [-3.55, 7.62, 22.42], [-3.48, 13.43, 22.41], [-6.27, 7.14, 22.58], [-1.03, 12.3, 22.72], [-4.94, 7.79, 23.28], [-1.03, 9.31, 23.37], [2.68, 9.37, 23.81], [-2.9, 4.94, 23.39], [0.96, 11.06, 23.88], [-7.19, 5.36, 24.31], [-3.06, 11.45, 24.57], [-9.2, 6.84, 24.56], [-4.82, 7.12, 24.78], [-1.0, 8.74, 24.93], [-5.06, 4.44, 25.23], [0.07, 9.75, 25.68], [-2.7, 3.42, 25.59], [-2.49, 8.62, 25.61], [-4.02, 11.2, 25.98], [-2.77, 6.05, 25.51], [-4.14, 12.84, 26.47], [-5.18, 4.53, 27.01], [-6.67, 5.26, 27.07], [-4.12, 5.89, 27.24], [-9.27, 10.67, 46.29], [3.05, 9.2, 46.28], [-8.74, 8.69, 45.54], [3.88, 7.32, 45.54], [-6.57, 8.37, 45.2], [-7.83, 11.81, 45.19], [-0.23, 2.18, 45.09], [-5.11, 15.25, 44.88], [-7.62, 11.23, 43.11], [-6.82, 9.07, 43.01], [-10.34, 7.75, 42.86], [-0.02, 1.57, 42.85], [-7.54, 5.72, 41.95], [-6.15, 12.49, 41.95], [-8.45, 7.78, 41.85], [-6.77, 14.66, 41.85], [-9.27, 10.6, 39.74], [3.07, 9.15, 39.74], [-8.63, 8.44, 39.69], [4.0, 7.1, 39.68], [-6.56, 8.39, 38.78], [-7.85, 11.84, 38.7], [-0.27, 2.28, 38.61], [-5.12, 15.32, 38.54], [-7.61, 11.24, 36.67], [-6.82, 9.08, 36.61], [-10.35, 7.76, 36.5], [-0.01, 1.59, 36.43], [-7.54, 5.74, 35.52], [-6.14, 12.53, 35.52], [-8.47, 7.79, 35.47], [-6.78, 14.68, 35.47], [-9.25, 10.58, 33.36], [3.1, 9.14, 33.35], [-8.63, 8.42, 33.26], [4.05, 7.11, 33.25], [-6.57, 8.38, 32.3], [-7.84, 11.84, 32.35], [-0.25, 2.31, 32.22], [-5.09, 15.32, 32.04], [-7.62, 11.23, 30.32], [-6.79, 9.04, 30.08], [-10.22, 7.8, 29.98], [0.11, 1.64, 30.03], [-7.59, 5.78, 29.03], [-6.23, 12.74, 29.45], [-8.41, 7.85, 28.85], [-6.72, 14.85, 28.9], [-2.26, 13.39, 46.29], [-5.99, 11.92, 46.28], [-1.73, 11.41, 45.54], [-5.17, 10.04, 45.54], [0.45, 11.09, 45.2], [-5.81, 6.37, 45.19], [-4.28, 13.06, 45.09], [-3.08, 9.81, 44.88], [-5.6, 5.79, 43.11], [-4.79, 3.63, 43.01], [-3.33, 10.47, 42.86], [-4.07, 12.45, 42.85], [-0.53, 8.44, 41.95], [-4.13, 7.05, 41.95], [-1.44, 10.49, 41.85], [-4.75, 9.22, 41.85], [-2.25, 13.32, 39.74], [-5.98, 11.87, 39.74], [-1.62, 11.16, 39.69], [-5.05, 9.82, 39.68], [0.46, 11.11, 38.78], [-5.83, 6.4, 38.7], [-4.32, 13.15, 38.61], [-3.09, 9.88, 38.54], [-5.58, 5.8, 36.67], [-4.8, 3.64, 36.61], [-3.33, 10.48, 36.5], [-4.06, 12.47, 36.43], [-0.53, 8.46, 35.52], [-4.11, 7.09, 35.52], [-1.45, 10.51, 35.47], [-4.75, 9.24, 35.47], [-2.27, 13.31, 33.32], [-5.93, 11.88, 33.33], [-1.66, 11.15, 33.27], [-5.09, 9.8, 33.26], [0.44, 11.09, 32.4], [-5.84, 6.39, 32.28], [-4.32, 13.15, 32.11], [-3.15, 9.91, 32.07], [-5.65, 5.73, 30.26], [-4.77, 3.58, 30.21], [-3.35, 10.45, 30.0], [-4.06, 12.47, 29.91], [-0.66, 8.56, 29.66], [-4.25, 7.17, 29.27], [-1.46, 10.49, 28.98], [-4.77, 9.29, 28.87], [-0.23, 7.95, 46.29], [-3.97, 6.48, 46.28], [0.3, 5.97, 45.54], [-3.14, 4.6, 45.54], [2.47, 5.65, 45.2], [1.21, 9.09, 45.19], [-2.25, 7.62, 45.09], [-1.05, 4.37, 44.88], [1.42, 8.51, 43.11], [2.22, 6.35, 43.01], [-1.3, 5.03, 42.86], [-2.04, 7.01, 42.85], [1.5, 3.0, 41.95], [-2.1, 1.62, 41.95], [0.59, 5.06, 41.85], [-2.72, 3.78, 41.85], [-0.23, 7.88, 39.74], [-3.95, 6.43, 39.74], [0.41, 5.73, 39.69], [-3.02, 4.38, 39.68], [2.48, 5.67, 38.78], [1.19, 9.12, 38.7], [-2.3, 7.72, 38.61], [-1.06, 4.44, 38.54], [1.43, 8.52, 36.67], [2.22, 6.36, 36.61], [-1.31, 5.04, 36.5], [-2.04, 7.03, 36.43], [1.5, 3.02, 35.52], [-2.08, 1.65, 35.52], [0.57, 5.07, 35.47], [-2.73, 3.8, 35.47], [-0.24, 7.87, 33.34], [-3.96, 6.43, 33.33], [0.44, 5.74, 33.28], [-3.05, 4.38, 33.28], [2.51, 5.67, 32.39], [1.2, 9.12, 32.35], [-2.35, 7.76, 32.21], [-1.07, 4.46, 32.19], [1.45, 8.48, 30.32], [2.34, 6.31, 30.19], [-1.27, 5.06, 30.15], [-2.16, 7.0, 30.04], [1.44, 3.28, 29.31], [-2.05, 1.81, 29.72], [0.54, 5.3, 29.09], [-2.66, 3.8, 29.08]], "largest_force_eV_per_A": 0.039}, "notes_on_the_results": {"warnings": ["Bi₂Se₃O₁₀'s bare levels, and so the dipole, are those of its partly filled plane, and may be far from a real surface's. So may the line-up, where the crystals hardly bond.", "The joined cell has rearranged, moving an atom of O in Bi₂Se₃O₁₀ by 1.5 Å, and another search could end elsewhere.", "The comparison with measurements had no search of the whole zone, and took every spin–orbit shift from r²SCAN, so it doesn't test how the edges of Bi₂Se₃O₁₀ are found here."]}, "run_times": ["structure search with the learned potential PET-MAD and D3 (324 atoms): 1,287 s on 16 vCPUs (AMD EPYC).", "r²SCAN+rVV10 potentials and edges of a bulk crystal in our DFT code, 2 runs (16 to 30 atoms): 12 to 27 s each on 16 vCPUs (AMD EPYC).", "HSE06 band edges of a bulk crystal in our DFT code (30 atoms): 10 s on 60 vCPUs (AMD EPYC).", "HSE06 band edges of a bulk crystal in our DFT code (16 atoms): 15 s on 16 vCPUs (AMD EPYC).", "r²SCAN+rVV10 relaxation of a slab in our DFT code, 3 runs (144 to 324 atoms): 107 to 2,903 s each on 16 vCPUs (AMD EPYC, Intel Xeon).", "r²SCAN+rVV10 single point of a slab in our DFT code, 3 runs (144 to 324 atoms): 38 to 416 s each on 16 vCPUs (AMD EPYC).", "HSE06 band edges of Bi₂Se₃O₁₀, at listed points and over the zone, in our DFT code (30 atoms): 31 s on 16 vCPUs (Intel Xeon).", "HSE06 band edges of Bi₂Se₃O₁₀ over the zone, without and with spin–orbit coupling, each started from r²SCAN, in our DFT code (30 atoms): 659 s on 16 vCPUs (Intel Xeon).", "HSE06 band edges of Cu₂ZnSiS₄, at listed points and over the zone, in our DFT code (16 atoms): 20 s on 16 vCPUs (AMD EPYC)."]}